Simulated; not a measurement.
{"series": "Wet etching by HO₂⁻, as an oxidant, with 2 further water molecules: Si(SiH₃)–SiH₃, with H or F on the centre", "what_changes": "the number of F groups on the centre", "about": "These values are gathered from the members' own records, and the series may have further members that aren't given here. A pair of members is compared in the methods that have both. The methods disagree on it if two put it in opposite orders, each by more than any stated margin, and it's otherwise too close to tell if one is within that margin. Signs are counted likewise. A percentage is null where the mean size is within the margin. Agreement between methods doesn't show that they're right.", "quantities": [{"quantity": "the free-energy barrier at 25 °C, in kJ/mol, as the largest rise from the separate reactants, their complex or an intermediate", "methods_and_checks": ["Each cluster is a free molecule, whose name gives the bond that breaks after a dash, or as atoms 1 and 2 of its SMILES, and one step's rate isn't a film's etch rate. The functionals' values are def2-TZVPD single points by PySCF 2.15.1, in SMD water unless another continuum is named, on B3LYP-D4's structures, which a learned potential proposed, and with B3LYP-D4's vibrations. Any CCSD(T) is Psi4 1.11's DLPNO, with MP2's correction to the basis limit and ωB97M-V's solvation. The separate reactants are the cluster alone, and the etchant with its waters, each at 1 mol/L but for water, which is pure. Every method's barrier is along the path whose top is the lowest found by ωB97M-V, though it may start from a minimum beside that path, and every method's highest free energy is on that same path, which needn't be the lowest by the other methods. These calculations missed their check against measurements. ωB97M-V's barriers are 13 kJ/mol (17%) off on average for molecules in water, and order 49 of 53 clearly different pairs rightly, but its differences are about as far off as the measured ones are large. Against films' etch rates it's 27 kJ/mol (30%) off for Si, Ge and their compounds, and 44 (54%) too low for metals' oxides. It orders only 24 of 35 clear pairs of films rightly, and wrongly makes nitride faster than silica in dilute HF, and Ge slower than Si in H₂O₂.", "In our oxidations by peroxides, ωB97M-V is on average 14 kJ/mol (about 12% of the barrier) above CCSD(T) at 100 highest saddles whose O–O is over 1.7 Å, by up to 49, but on average level with it at 292 shorter ones. So a barrier with a long O–O is probably too high, and its choice between two mechanisms with unlike O–O lengths is unreliable.", "The products' complex is the lowest oxidised form that was found, which may lie further steps beyond the last saddle."], "members": [{"member": "SiH₂(SiH₃)–SiH₃", "note": "Oxidation in several steps. Its record lists a doubt.", "ωB97M-V": 57.7, "PBE0-D3(BJ)": 51.3, "r²SCAN-D4": 32.4, "LC-ωPBE-D3(BJ)": 86.5, "CCSD(T)": 49.3, "ωB97M-V in C-PCM": 46.5}, {"member": "Si(SiH₃)F₂–SiH₃", "note": "Oxidation in several steps.", "ωB97M-V": 27.7, "PBE0-D3(BJ)": 27.2, "r²SCAN-D4": 23.3, "LC-ωPBE-D3(BJ)": 40.6, "CCSD(T)": 28.5, "ωB97M-V in C-PCM": 30.1}], "agreement": {"margin": 4.0, "all methods": {"on_each_member's_sign": {"agree": 2, "disagree": 0}, "on_each_pair's_order": {"agree": 1, "disagree": 0}}, "PBE0-D3(BJ) against ωB97M-V": {"on_each_member's_sign": {"agree": 2, "disagree": 0}, "on_each_pair's_order": {"agree": 1, "disagree": 0}, "mean_difference": -3.45, "mean_absolute_difference_as_percent_of_the_mean_size": 8.1, "mean_absolute_difference_in_changes_between_members_as_percent_of_their_mean_size": 19.7}, "r²SCAN-D4 against ωB97M-V": {"on_each_member's_sign": {"agree": 2, "disagree": 0}, "on_each_pair's_order": {"agree": 1, "disagree": 0}, "mean_difference": -14.9, "mean_absolute_difference_as_percent_of_the_mean_size": 34.8, "mean_absolute_difference_in_changes_between_members_as_percent_of_their_mean_size": 69.7}, "LC-ωPBE-D3(BJ) against ωB97M-V": {"on_each_member's_sign": {"agree": 2, "disagree": 0}, "on_each_pair's_order": {"agree": 1, "disagree": 0}, "mean_difference": 20.9, "mean_absolute_difference_as_percent_of_the_mean_size": 48.8, "mean_absolute_difference_in_changes_between_members_as_percent_of_their_mean_size": 53.0}, "CCSD(T) against ωB97M-V": {"on_each_member's_sign": {"agree": 2, "disagree": 0}, "on_each_pair's_order": {"agree": 1, "disagree": 0}, "mean_difference": -3.8, "mean_absolute_difference_as_percent_of_the_mean_size": 10.8, "mean_absolute_difference_in_changes_between_members_as_percent_of_their_mean_size": 30.7}, "ωB97M-V in C-PCM against ωB97M-V": {"on_each_member's_sign": {"agree": 2, "disagree": 0}, "on_each_pair's_order": {"agree": 1, "disagree": 0}, "mean_difference": -4.4, "mean_absolute_difference_as_percent_of_the_mean_size": 15.9, "mean_absolute_difference_in_changes_between_members_as_percent_of_their_mean_size": 45.3}}}, {"quantity": "the path's highest free energy above the separate reactants at 25 °C, in kJ/mol", "methods_and_checks": ["Each cluster is a free molecule, whose name gives the bond that breaks after a dash, or as atoms 1 and 2 of its SMILES, and one step's rate isn't a film's etch rate. The functionals' values are def2-TZVPD single points by PySCF 2.15.1, in SMD water unless another continuum is named, on B3LYP-D4's structures, which a learned potential proposed, and with B3LYP-D4's vibrations. Any CCSD(T) is Psi4 1.11's DLPNO, with MP2's correction to the basis limit and ωB97M-V's solvation. The separate reactants are the cluster alone, and the etchant with its waters, each at 1 mol/L but for water, which is pure. Every method's barrier is along the path whose top is the lowest found by ωB97M-V, though it may start from a minimum beside that path, and every method's highest free energy is on that same path, which needn't be the lowest by the other methods. These calculations missed their check against measurements. ωB97M-V's barriers are 13 kJ/mol (17%) off on average for molecules in water, and order 49 of 53 clearly different pairs rightly, but its differences are about as far off as the measured ones are large. Against films' etch rates it's 27 kJ/mol (30%) off for Si, Ge and their compounds, and 44 (54%) too low for metals' oxides. It orders only 24 of 35 clear pairs of films rightly, and wrongly makes nitride faster than silica in dilute HF, and Ge slower than Si in H₂O₂.", "In our oxidations by peroxides, ωB97M-V is on average 14 kJ/mol (about 12% of the barrier) above CCSD(T) at 100 highest saddles whose O–O is over 1.7 Å, by up to 49, but on average level with it at 292 shorter ones. So a barrier with a long O–O is probably too high, and its choice between two mechanisms with unlike O–O lengths is unreliable.", "The products' complex is the lowest oxidised form that was found, which may lie further steps beyond the last saddle."], "members": [{"member": "SiH₂(SiH₃)–SiH₃", "ωB97M-V": 57.7, "PBE0-D3(BJ)": 51.3, "r²SCAN-D4": 32.4, "LC-ωPBE-D3(BJ)": 86.5, "CCSD(T)": 49.3, "ωB97M-V in C-PCM": 46.5}, {"member": "Si(SiH₃)F₂–SiH₃", "ωB97M-V": 21.6, "PBE0-D3(BJ)": 27.2, "r²SCAN-D4": 23.3, "LC-ωPBE-D3(BJ)": 28.3, "CCSD(T)": 28.5, "ωB97M-V in C-PCM": 21.9}], "agreement": {"margin": 4.0, "all methods": {"on_each_member's_sign": {"agree": 2, "disagree": 0}, "on_each_pair's_order": {"agree": 1, "disagree": 0}}, "PBE0-D3(BJ) against ωB97M-V": {"on_each_member's_sign": {"agree": 2, "disagree": 0}, "on_each_pair's_order": {"agree": 1, "disagree": 0}, "mean_difference": -0.4, "mean_absolute_difference_as_percent_of_the_mean_size": 15.1, "mean_absolute_difference_in_changes_between_members_as_percent_of_their_mean_size": 33.2}, "r²SCAN-D4 against ωB97M-V": {"on_each_member's_sign": {"agree": 2, "disagree": 0}, "on_each_pair's_order": {"agree": 1, "disagree": 0}, "mean_difference": -11.8, "mean_absolute_difference_as_percent_of_the_mean_size": 34.0, "mean_absolute_difference_in_changes_between_members_as_percent_of_their_mean_size": 74.8}, "LC-ωPBE-D3(BJ) against ωB97M-V": {"on_each_member's_sign": {"agree": 2, "disagree": 0}, "on_each_pair's_order": {"agree": 1, "disagree": 0}, "mean_difference": 17.8, "mean_absolute_difference_as_percent_of_the_mean_size": 44.8, "mean_absolute_difference_in_changes_between_members_as_percent_of_their_mean_size": 61.2}, "CCSD(T) against ωB97M-V": {"on_each_member's_sign": {"agree": 2, "disagree": 0}, "on_each_pair's_order": {"agree": 1, "disagree": 0}, "mean_difference": -0.75, "mean_absolute_difference_as_percent_of_the_mean_size": 19.3, "mean_absolute_difference_in_changes_between_members_as_percent_of_their_mean_size": 42.4}, "ωB97M-V in C-PCM against ωB97M-V": {"on_each_member's_sign": {"agree": 2, "disagree": 0}, "on_each_pair's_order": {"agree": 1, "disagree": 0}, "mean_difference": -5.45, "mean_absolute_difference_as_percent_of_the_mean_size": 14.5, "mean_absolute_difference_in_changes_between_members_as_percent_of_their_mean_size": 31.9}}}]}